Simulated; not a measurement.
{"formula": "SrIr3P2", "space_group": "C2/m", "property": "plasma frequency and Fermi velocity", "method": {"name": "r²SCAN", "program": "The DFT code and BoltzTraP2 26.3.1", "known_error": "In our tests on 28 metals, its plasma frequencies missed the measured ones by 13% in the median and were mostly too high, most of all in the magnets Fe and FeSn, at 1.7 and 2.6 times the measured."}, "notes": ["BoltzTraP2 interpolated the bands from 614 irreducible k-points. The sums over the Fermi surface are at 300 K, without spin–orbit coupling. The plasma frequency is Drude's, unscreened. All electrons are taken to have one mean free path λ, which isn't calculated. Correlations that make electrons heavier are left out."], "structure": {"cell": {"a": 15.961, "b": 3.925, "c": 9.831, "beta": 107.82}, "sites": [["Sr", "2a", 0, 0, 0], ["Sr", "4i", 0.1538, 0, 0.6922], ["Ir", "2d", 0, 0.5, 0.5], ["Ir", "4i", 0.0429, 0, 0.3231], ["Ir", "4i", 0.2245, 0, 0.3999], ["Ir", "4i", 0.3222, 0, 0.0453], ["Ir", "4i", 0.3643, 0, 0.7872], ["P", "4i", 0.2012, 0, 0.1365], ["P", "4i", 0.364, 0, 0.5521], ["P", "4i", 0.4615, 0, 0.2243]], "relaxed_in": "r²SCAN", "starting_structure": "a guess, made by putting other elements into a known structure and scaling its cell"}, "values": {"plasma_frequency_eV": 2.39, "rms_fermi_velocity_1e5_m_per_s": 3.12, "resistivity_times_mean_free_path_1e-16_ohm_m2": 29.6, "lowest_plasma_frequency_eV": 1.48, "highest_plasma_frequency_eV": 2.89, "resistivity_times_mean_free_path_along_best_axis_1e-16_ohm_m2": 19.8, "resistivity_times_mean_free_path_along_worst_axis_1e-16_ohm_m2": 66.5}, "ground_state": {"method": "r²SCAN", "program": "dft", "energy_above_hull_meV_per_atom": 138, "magnetic_order": "none"}, "notes_on_the_results": {"notes": ["The plasma frequency is 2.89 eV along b, 2.57 at 5° from a and 1.48 at 5° from the normal to the ab plane, with a root mean square of 2.39. On their own k-mesh, these sums have 0.36 states per eV and atom at the Fermi level.", "The resistivity times λ is 19.8 × 10⁻¹⁶ Ω m² along b, 28.0 at 6° from a and 66.5 at 6° from the normal to the ab plane, with a harmonic mean of 29.6."]}, "run_times": {"this_property": ["r²SCAN single point with band energies, 5 runs (18 atoms, 180 k-points): from 11 s (bands at 82 k-points) to 61 s (bands at 257 k-points) on 16 vCPUs, summing to 2.9 min.", "BoltzTraP2, band interpolation and Boltzmann transport, 3 runs (18 atoms, 5 bands): from 3 s (257 irreducible k-points) to 4 s (82 irreducible k-points) on 4 vCPUs (Intel Xeon), summing to 10 s.", "Together these used 47 vCPU-minutes."]}}